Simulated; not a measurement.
{"material": "Pnma Ca₂Ge(100) on R-3c Ga₂O₃(0001)", "family": "junctions of semiconductors and insulators", "design": {"substrate": "Ga2O3 R-3c", "film": "Ca2Ge", "fit": 1}, "method": "One abrupt interface between two stoichiometric slabs in vacuum, at 0 K, with the film strained to the substrate. Indices are on the axes of each space group's standard setting. Each crystal was relaxed beforehand in r²SCAN+rVV10 in VASP. The learned potential PET-MAD ranked its faces and endings, and with D3 chose the arrangement, and but for magnetic metals and some other magnets set the film's thinning and inner displacements and each slab's far face, which DFT holds as they are. r²SCAN+rVV10 in our DFT code (PAW, 480 eV, dipole correction) relaxed up to 6 Å on each side of the interface, and the same atoms of each slab alone, for up to three pairs of endings. The values are those of the pair with the highest work of separation less the cost of its two cuts, which is the potential's less what the bare slabs gain in DFT. Band edges are those of the unstrained bulk crystals in HSE06, plus any spin–orbit shift from r²SCAN in VASP, lined up by the atoms' potentials in each slab's middle, and followed to the interface along any field there.", "check_against_measurements": {"summary": "The valence offsets were compared with published measurements on 103 pairs, whatever face was measured, and the conduction offsets on 40, many of them derived from measured gaps. They were 0.91 and 0.93 eV off (root mean square). Half of the valence offsets were within 0.38 eV, but 19 missed by over 1 eV, and the worst by 3.9 eV. Sorted afterwards, those with a face that is said to be made neutral by a partly filled plane, or with a warning of a field, did no better than predicting no change, and those with a gap of over 6 eV were about 1.2 eV off. The work and the dipole are unchecked. About a fifth of the library was added after this comparison: most of its magnets, ordered alloys and semimetals, every crystal of over 24 atoms, and those with Pr, Nd or a noble gas.", "properties": {"valence offset": {"bar": "missed, with a mean error in a change of 0.92 eV, against a bar of 0.35 and 1.76 for predicting no change", "least_change_taken_as_resolved": "0.95 eV"}, "conduction offset": {"bar": "missed, with a mean error in a change of 0.70 eV, against a bar of 0.35 and 1.42 for predicting no change", "least_change_taken_as_resolved": "0.95 eV"}}}, "known_limit": "Our DFT code often warns that a k-mesh, which is shifted off Γ, lacks the crystal's symmetry. For 107 bulk crystals with that warning, the HSE06 gaps were within 0.1 eV of VASP's. Its effect on the slabs is untested.", "warnings": ["Nothing tests how far the two crystals would react in time, or whether this interface could be grown. Other faces, endings or oxygen contents can give very different values."], "caution": "Some of these results are doubtful; see the notes after them.", "substrate": {"formula": "Ga2O3", "space_group": "R-3c", "lattice_lengths_A": [4.985, 4.985, 13.421], "face": "(0001)", "cells_in_the_ending": 1, "outer_planes_before_relaxing": "Ga, O₃ at 0.8 Å, Ga at 1.6 Å, Ga at 2.2 Å", "on_the_relaxed_bare_face": "each element's outermost atom lies at a depth of 0.0 Å for Ga and 0.1 Å for O", "hse06_gap_eV": 4.63, "r2scan_rvv10_gap_without_spin_orbit_coupling_eV": 3.53, "spin_orbit_coupling_included": true, "bare_ionisation_energy_eV": 7.95, "bare_electron_affinity_eV": 3.31}, "film": {"formula": "Ca2Ge", "space_group": "Pnma", "lattice_lengths_A": [7.615, 4.823, 8.999], "face": "(100)", "cells_in_the_ending": 1, "outer_planes_before_relaxing": "Ca, Ca at 1.0 Å, Ge₂ at 1.8 Å, Ca at 2.5 Å (the cut goes through a plane of Ca₂, and leaves it partly filled, with Ca)", "on_the_relaxed_bare_face": "each element's outermost atom lies at a depth of 0.0 Å for Ca and 1.1 Å for Ge", "note": "The lattice lengths are the unstrained crystal's, and the bare levels the strained film's.", "hse06_gap_eV": 0.69, "r2scan_rvv10_gap_without_spin_orbit_coupling_eV": 0.56, "spin_orbit_coupling_included": true, "bare_ionisation_energy_eV": 2.41, "bare_electron_affinity_eV": 1.71}, "fit": "1 cell of Ca₂Ge(100) on 2 of Ga₂O₃(0001), with [010] along [1-210], in 43.1 Å² and 116 atoms; the film is strained by +3.4% and −4.0% in the plane and +0.3% along its normal", "values": {"valence_offset_eV": 3.57, "conduction_offset_eV": -0.37, "work_of_separation_J_per_m2": 2.75, "shortest_distance_across_A": 2.22, "interface_dipole_eV": -1.97, "alignment": "straddling (type I), with the lower conduction edge in Ca₂Ge and the higher valence edge in Ca₂Ge"}, "standard_errors": {}, "definitions": {"valence_offset_eV": "The film's valence edge less the substrate's.", "conduction_offset_eV": "The film's conduction edge less the substrate's.", "work_of_separation_J_per_m2": "The energy to part the interface into two relaxed slabs, with the film still strained.", "shortest_distance_across_A": "The shortest distance between an atom of the substrate and one of the film.", "interface_dipole_eV": "How far joining raises the film's levels against the substrate's, from where a common vacuum level puts them."}, "search": ["the learned potential PET-MAD, with D3's dispersion, relaxed 32 placings, and has a work of separation of 2.77 J/m² for this one", "Ga₂O₃ ends, before relaxing and in one cell of its face, in Ga, O₃ at 0.8 Å, Ga at 1.6 Å, Ga at 2.2 Å", "Ca₂Ge ends, before relaxing and in one cell of its face, in Ca, Ca at 1.0 Å, Ge₂ at 1.8 Å, Ca at 2.5 Å (the cut goes through a plane of Ca₂, and leaves it partly filled, with Ca)"], "other_endings": [], "bonding": "shortest distance across 2.22 Å (Ca–O, the film's atom first); contacts within 1.17 times their covalent radii and 0.7 Å of both atoms' shortest: Ca–O 13.9 per nm² at 2.22–2.54 Å, Ge–Ga 4.6 per nm² at 2.46–2.55 Å, Ca–Ga 4.6 per nm² at 2.91–2.94 Å", "structure": {"cell_A": [[4.985, 0.0, 0.0], [0.0, 8.635, 0.0], [0.0, 0.0, 53.76]], "symbols": "Ga O O O Ga Ga O O O Ga Ga O O O Ga Ga O O O Ga Ga O O O Ga Ga O O O Ga Ga O O O Ga Ga O O O Ga Ga O O O Ga Ga O O O Ga Ga O O O Ga Ga O O O Ga Ga O O O Ga Ga O O O Ga Ga O O O Ga Ga O O O Ga Ca Ca Ge Ge Ca Ca Ca Ca Ge Ge Ca Ca Ca Ca Ge Ge Ca Ca Ca Ca Ge Ge Ca Ca Ca Ca Ge Ge Ca Ca Ca Ca Ge Ge Ca Ca", "substrate_atoms": 80, "positions_from_the_learned_potential_A": [[4.99, 2.88, 7.18], [1.77, 2.94, 7.31], [4.05, 4.38, 7.31], [4.15, 1.32, 7.31], [2.49, 1.44, 8.2], [2.49, 4.32, 8.55], [3.26, 2.78, 9.55], [0.95, 1.43, 9.55], [3.27, 0.11, 9.55], [4.98, 2.88, 10.41], [2.49, 1.44, 10.97], [4.23, 1.57, 11.8], [1.51, 2.88, 11.8], [4.23, 4.19, 11.8], [2.49, 4.32, 12.62], [4.99, 2.88, 13.21], [0.76, 1.31, 14.04], [0.98, 4.32, 14.04], [3.25, 3.01, 14.04], [2.49, 1.44, 14.86], [2.49, 4.32, 15.45], [1.74, 0.13, 16.27], [4.01, 1.44, 16.27], [1.74, 2.75, 16.27], [4.99, 2.88, 17.1], [2.49, 1.44, 17.69], [0.75, 4.18, 18.52], [3.47, 2.89, 18.53], [0.75, 1.57, 18.53], [2.48, 4.33, 19.27], [4.98, 2.89, 19.93], [1.76, 2.98, 20.75], [4.08, 4.34, 20.82], [4.21, 1.35, 20.79], [2.47, 1.41, 21.59], [2.52, 4.33, 21.99], [3.22, 2.91, 23.16], [0.95, 1.43, 22.97], [3.3, 0.12, 22.99], [0.04, 2.93, 23.67], [2.49, 7.2, 7.18], [4.26, 7.26, 7.31], [1.55, 0.06, 7.31], [1.66, 5.63, 7.31], [4.98, 5.76, 8.2], [4.98, 0.0, 8.55], [0.77, 7.09, 9.55], [3.44, 5.75, 9.55], [0.78, 4.42, 9.55], [2.49, 7.2, 10.41], [4.99, 5.76, 10.97], [1.74, 5.89, 11.8], [4.01, 7.2, 11.8], [1.74, 8.51, 11.8], [4.99, 8.64, 12.62], [2.49, 7.2, 13.21], [3.25, 5.63, 14.04], [3.47, 8.64, 14.04], [0.76, 7.33, 14.04], [4.99, 5.76, 14.86], [4.99, 8.64, 15.45], [4.23, 4.45, 16.27], [1.51, 5.76, 16.27], [4.23, 7.07, 16.27], [2.49, 7.2, 17.1], [4.99, 5.76, 17.69], [3.26, 8.51, 18.53], [0.99, 7.19, 18.52], [3.26, 5.89, 18.52], [0.01, 8.62, 19.31], [2.51, 7.18, 19.94], [4.23, 7.3, 20.79], [1.52, 0.0, 20.73], [1.72, 5.63, 20.75], [0.03, 5.78, 21.82], [4.98, 8.63, 22.1], [0.77, 7.17, 22.99], [3.39, 5.68, 23.08], [0.92, 4.44, 23.07], [2.49, 7.19, 23.69], [0.02, 6.32, 46.58], [0.01, 2.74, 46.06], [2.51, 4.59, 45.52], [0.02, 0.15, 44.91], [2.52, 7.43, 44.39], [2.51, 2.13, 43.46], [0.03, 5.27, 43.11], [0.02, 0.06, 41.97], [2.51, 7.19, 41.39], [0.02, 2.88, 41.26], [2.51, 4.37, 40.61], [2.52, 0.96, 39.55], [0.02, 6.43, 39.29], [0.02, 3.02, 38.22], [2.51, 4.52, 37.57], [0.02, 0.2, 37.45], [2.51, 7.34, 36.79], [2.51, 2.12, 35.72], [0.02, 5.28, 35.47], [0.02, 0.06, 34.4], [2.51, 7.19, 33.75], [0.02, 2.88, 33.62], [2.51, 4.37, 32.97], [2.52, 0.96, 31.91], [0.02, 6.43, 31.64], [0.02, 3.02, 30.58], [2.51, 4.52, 29.93], [0.01, 0.19, 29.81], [2.51, 7.33, 29.17], [2.52, 2.15, 28.1], [0.03, 5.27, 27.77], [0.01, 8.55, 26.73], [2.5, 7.16, 26.26], [0.04, 2.81, 26.17], [2.51, 4.55, 24.92], [2.49, 1.33, 24.66]], "relaxed_positions_A": [[4.99, 2.88, 7.18], [1.77, 2.94, 7.31], [4.05, 4.38, 7.31], [4.15, 1.32, 7.31], [2.49, 1.44, 8.2], [2.49, 4.32, 8.55], [3.26, 2.78, 9.55], [0.95, 1.43, 9.55], [3.27, 0.11, 9.55], [4.98, 2.88, 10.41], [2.49, 1.44, 10.97], [4.23, 1.57, 11.8], [1.51, 2.88, 11.8], [4.23, 4.19, 11.8], [2.49, 4.32, 12.62], [4.99, 2.88, 13.21], [0.76, 1.31, 14.04], [0.98, 4.32, 14.04], [3.25, 3.01, 14.04], [2.49, 1.44, 14.86], [2.49, 4.32, 15.45], [1.74, 0.13, 16.27], [4.01, 1.44, 16.27], [1.74, 2.75, 16.27], [4.99, 2.88, 17.1], [2.49, 1.44, 17.69], [0.75, 4.18, 18.5], [3.47, 2.89, 18.51], [0.75, 1.57, 18.51], [2.48, 4.33, 19.27], [4.98, 2.89, 19.93], [1.76, 2.98, 20.72], [4.07, 4.34, 20.78], [4.2, 1.34, 20.76], [2.47, 1.42, 21.6], [2.51, 4.32, 21.98], [3.22, 2.89, 23.12], [0.95, 1.43, 22.94], [3.29, 0.11, 22.97], [0.03, 2.92, 23.68], [2.49, 7.2, 7.18], [4.26, 7.26, 7.31], [1.55, 0.06, 7.31], [1.66, 5.63, 7.31], [4.98, 5.76, 8.2], [4.98, 0.0, 8.55], [0.77, 7.09, 9.55], [3.44, 5.75, 9.55], [0.78, 4.42, 9.55], [2.49, 7.2, 10.41], [4.99, 5.76, 10.97], [1.74, 5.89, 11.8], [4.01, 7.2, 11.8], [1.74, 8.51, 11.8], [4.99, 8.64, 12.62], [2.49, 7.2, 13.21], [3.25, 5.63, 14.04], [3.47, 8.64, 14.04], [0.76, 7.33, 14.04], [4.99, 5.76, 14.86], [4.99, 8.64, 15.45], [4.23, 4.45, 16.27], [1.51, 5.76, 16.27], [4.23, 7.07, 16.27], [2.49, 7.2, 17.1], [4.99, 5.76, 17.69], [3.25, 8.51, 18.51], [0.99, 7.19, 18.5], [3.25, 5.89, 18.5], [0.0, 8.62, 19.31], [2.5, 7.18, 19.94], [4.23, 7.3, 20.76], [1.52, 0.02, 20.7], [1.71, 5.62, 20.72], [0.03, 5.78, 21.82], [4.98, 8.63, 22.09], [0.77, 7.16, 22.96], [3.39, 5.67, 23.05], [0.91, 4.43, 23.03], [2.49, 7.19, 23.69], [0.01, 6.33, 46.6], [0.01, 2.75, 46.08], [2.5, 4.6, 45.54], [0.02, 0.16, 44.92], [2.51, 7.44, 44.4], [2.5, 2.14, 43.48], [0.02, 5.29, 43.13], [0.01, 0.07, 41.99], [2.51, 7.21, 41.41], [0.01, 2.89, 41.28], [2.51, 4.38, 40.63], [2.51, 0.97, 39.56], [0.01, 6.44, 39.3], [0.01, 3.03, 38.24], [2.51, 4.53, 37.58], [0.01, 0.21, 37.46], [2.51, 7.35, 36.81], [2.5, 2.13, 35.74], [0.01, 5.29, 35.48], [0.01, 0.07, 34.42], [2.51, 7.21, 33.77], [0.01, 2.89, 33.64], [2.51, 4.38, 32.99], [2.51, 0.97, 31.92], [0.01, 6.44, 31.66], [0.01, 3.03, 30.6], [2.51, 4.53, 29.94], [0.01, 0.21, 29.79], [2.5, 7.33, 29.16], [2.51, 2.17, 28.1], [0.01, 5.28, 27.74], [0.0, 8.56, 26.74], [2.49, 7.16, 26.24], [0.03, 2.8, 26.13], [2.51, 4.54, 24.91], [2.48, 1.32, 24.65]], "largest_force_eV_per_A": 0.039}, "notes_on_the_results": {"warnings": ["Ca₂Ge's bare levels, and so the dipole, are those of its partly filled plane, and may be far from a real surface's. So may the line-up, where the crystals hardly bond."]}, "run_times": ["structure search with the learned potential PET-MAD and D3 (116 atoms): 401 s on 16 vCPUs (AMD EPYC).", "r²SCAN+rVV10 potentials and edges of a bulk crystal in our DFT code, 2 runs (10 to 12 atoms): 5 to 6 s each on 16 vCPUs (AMD EPYC).", "HSE06 band edges of a bulk crystal in our DFT code, 2 runs (10 to 12 atoms): 7 to 10 s each on 16 vCPUs (AMD EPYC).", "r²SCAN+rVV10 relaxation of a slab in our DFT code, 3 runs (36 to 116 atoms): 37 to 555 s each on 16 vCPUs (AMD EPYC, Intel Xeon).", "r²SCAN+rVV10 single point of a slab in our DFT code, 3 runs (36 to 116 atoms): 35 to 207 s each on 16 vCPUs (AMD EPYC, Intel Xeon)."]}